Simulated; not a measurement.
{"series": "Local modes of Be_In–P_In in zinc-blende InP, by charge", "what_changes": "the charge", "about": "These values are gathered from the members' own records, and the series may have further members that aren't given here. A pair of members is compared in the methods that have both. The methods disagree on it if two put it in opposite orders, each by more than any stated margin, and it's otherwise too close to tell if one is within that margin. Signs are counted likewise. A percentage is null where the mean size is within the margin. Agreement between methods doesn't show that they're right.", "quantities": [{"quantity": "the harmonic wavenumber of the highest local vibrational mode of the defect's light atoms and their neighbours, in cm⁻¹", "methods_and_checks": ["Plane-wave PAW DFT in VASP, by finite displacements, in cells of 64 to 224 sites. Each method relaxes the defect itself, on one fixed lattice. A mode counts as local only outside the host's phonon bands, so a defect with none may still vibrate faster than one whose mode lies in a gap between them. Another method's value is for the mode that is highest in r²SCAN, though it may not be that method's own highest. It's r²SCAN's value times their ratio, which may be from a smaller cell or fewer k-points. A small v is a vacancy. For modes of heavier atoms, r²SCAN passed a check against 45 measured lines in semiconductors, with none in an oxide. It found no mode for one. Its harmonic values of the rest were 2.0% off on average and 9% at worst, and its changes between defects in one host were 8% off, with the right sign in 269 of the 270 that were over 3%. HSE06 was about 2% off, and PBEsol and RPBE 3 to 4% too low."], "members": [{"member": "-1", "note": "In r²SCAN it lies 37% above the host's phonon bands. The light atom with the largest share is Be (82%), which is nearest to P at 2.24 Å and P at 2.24 Å.", "r²SCAN": 469.0, "HSE06": 479.0, "PBEsol": 470.0, "RPBE": 491.0}, {"member": "0", "note": "In r²SCAN it lies 40% above the host's phonon bands. The light atom with the largest share is Be (82%), which is nearest to P at 2.24 Å and P at 2.24 Å.", "r²SCAN": 476.0, "HSE06": 491.0}, {"member": "+1", "note": "In r²SCAN it lies 49% above the host's phonon bands. The light atom with the largest share is Be (83%), which is nearest to P at 2.22 Å and P at 2.22 Å.", "r²SCAN": 509.0, "HSE06": 519.0, "PBEsol": 504.0, "RPBE": 521.0}], "agreement": {"margin": 10.0, "all methods": {"on_each_member's_sign": {"agree": 3, "disagree": 0}, "on_each_pair's_order": {"agree": 2, "disagree": 0, "too_close_to_tell": 1}}, "HSE06 against r²SCAN": {"on_each_member's_sign": {"agree": 3, "disagree": 0}, "on_each_pair's_order": {"agree": 2, "disagree": 0, "too_close_to_tell": 1}, "mean_difference": 11.7, "mean_absolute_difference_as_percent_of_the_mean_size": 2.4, "mean_absolute_difference_in_changes_between_members_as_percent_of_their_mean_size": 12.5}, "PBEsol against r²SCAN": {"on_each_member's_sign": {"agree": 2, "disagree": 0}, "on_each_pair's_order": {"agree": 1, "disagree": 0}, "mean_difference": -2.0, "mean_absolute_difference_as_percent_of_the_mean_size": 0.6, "mean_absolute_difference_in_changes_between_members_as_percent_of_their_mean_size": 15.0}, "RPBE against r²SCAN": {"on_each_member's_sign": {"agree": 2, "disagree": 0}, "on_each_pair's_order": {"agree": 1, "disagree": 0}, "mean_difference": 17.0, "mean_absolute_difference_as_percent_of_the_mean_size": 3.5, "mean_absolute_difference_in_changes_between_members_as_percent_of_their_mean_size": 25.0}}}]}